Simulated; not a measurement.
{"title": "Electromigration barriers: the Os antisite with a vacancy in Os2Al3", "crystal": {"formula": "Os2Al3", "structure": "Os2Al3 type", "space group": "I4/mmm (139)", "r²SCAN conventional cell's edges in Å, and its angles": [3.106, 3.106, 14.172, 90.0, 90.0, 90.0]}, "method": "Plane-wave PAW DFT in our DFT code, in a periodic cell of 125 sites, at the perfect crystal's lattice at 0 K, with no spin–orbit coupling or zero-point energy. The learned potential PET-MAD proposed the starting structures, and gives none of the values. Structures and vibrations are r²SCAN's, without spin, with 0.25 eV of Gaussian smearing and k-points about 0.24 Å⁻¹ apart. Energies are single points on an interpolated mesh that is three times as fine, extrapolated from 0.15 eV of smearing to none, each with a search for lower electronic and magnetic states at 0.40 Å⁻¹. PBEsol and RPBE take those structures, scaled to their own volumes of the crystal. The smooth cutoff's middle is 540 eV in r²SCAN and 360 eV in the others. Each energy is corrected to zero pressure, by r²SCAN's stress and bulk modulus.", "lab_check": "This method missed its lab check. The main method differed from the measured values of 12 energies of vacancies' formation and migration by 12% on average; 5 elements' activation energies of self-diffusion by 3% on average; 5 elements' diffusion coefficients at high temperatures by a factor of 6.9 on average (all too low); 7 tracers' activation energies in compounds by 27% on average (5 too high); and 4 tracers' diffusion coefficients in compounds by a factor of 110 on average (all too low). Those are in Al, Co, Cu, Mo, MoSi2, Ni2Si, Ni3Al, NiAl, TiAl and W, and we found no firm value for Ru, Rh or Ir. Only the compounds' tracers were outside our limits. Compounds were taken as exactly stoichiometric, though a slight excess of one element can move their energies by more than these misses.", "our_tests": "In r²SCAN, in five or six crystals of high symmetry, cells of over twice the size moved 24 single defects' formation energies by 2% on average (0.13 eV at most), and 10 vacancies' barriers by 2% (0.08 eV). One of those cells' 9 searches for an interstitial missed its lowest form, by 0.2 eV. Denser k-points moved such energies by under 1% on average, and prefactors by up to threefold. A second search, on another potential, repeated 20 of 20 defects' barriers, and VASP's single points differed on 13 by under 1% on average (0.04 eV at most). A search can still miss a lower form or route. ", "about": "As this defect travels it carries 2 Al atoms the other way and 1 Os atom with it. A migration barrier is the highest saddle of the lowest route found on which the defect advances without end, over the lowest form that has the same atoms, which needn't lie on that route. How much it carries depends on its number too, so the activation energy adds its formation energy, with atoms taken from or given to the bulk. That is an effective energy at 300 °C, with the chemical potentials that the bulk's single defects set at the exact composition. Rates are from classical harmonic transition-state theory, with the forms in equilibrium with each other, and are poor for barriers under about 0.15 eV. All methods use r²SCAN's vibrations of all the free atoms, in which any mode under 1.0 THz counts as that, but for a saddle's unstable one. Diffusion is that of a walk on the listed hops. A hop with no prefactor of its own takes that of r²SCAN's limiting one, and a form with no vibrations of its own takes the entropy of r²SCAN's lowest. The walk's count of parallel paths can be threefold off. The temperatures stand for a working chip, an accelerated test and the hottest step in making its wiring, at zero pressure. The current's force isn't calculated here. Lengths are in Å, volumes in Å³, charges in e and moments in μB. Bader charges are rough, and are left out where the program found their basins unstable. In r²SCAN the Os antisite with a vacancy rests at 0 K as Os vacancy and 2 × Os on Al's site, which is 0.54 eV lower, and its barrier counts from there.", "search": {"about": "The potential tried hops of near atoms of either element into an empty site, and of two in a chain where one alone fell back. The defect had to stay within about 5 Å across, with at most three further misplaced atoms or empty sites. It sought no saddle over 7 eV. r²SCAN screened the likely hops by single points, and refined the lowest routes by climbing-image elastic bands.", "on the potential": {"forms": 489, "elastic bands": 592}, "in r²SCAN": {"single points": 36, "relaxations": 8, "elastic bands": 7}}, "effective formation energy of its lowest form, eV": {"r²SCAN": 3.28, "PBEsol": 2.89, "RPBE": 2.69, "spread": "0.58 eV, or 20% of their mean size"}, "binding energy of form 1 against its parts far apart (Os vacancy and 2 × Os on Al's site), in eV, positive if bound": {"r²SCAN": 1.25, "PBEsol": 1.68, "RPBE": 1.53}, "supercell": [[7.7646, -7.7646, 7.086], [7.7646, 7.7646, 7.086], [-7.7646, 7.7646, 7.086]], "perfect crystal, in r²SCAN": {"Al": {"mean Bader charge": 2.17, "mean Bader volume": 4.63}, "Os": {"mean Bader charge": -3.26, "mean Bader volume": 27.2}}, "forms, with energies over each method's lowest": [{"form": 1, "energy, eV": {"r²SCAN": 0.0, "PBEsol": 0.0, "RPBE": 0.0}, "in r²SCAN": {"parts": [{"part": "Os vacancy", "neighbours": {"Os": "2 at 2.20, 1 at 3.04, 1 at 3.07, 1 at 3.09, 2 at 3.11", "Al": "2 at 2.37, 2 at 2.73, 2 at 2.78, 1 at 2.97"}, "neighbours in the perfect cell": {"Al": "4 at 2.53, 4 at 2.67, 1 at 2.80", "Os": "1 at 3.03, 4 at 3.11"}, "neighbours' mean Bader charges": {"Os": -2.36, "Al": 2.12}}, {"part": "Os on Al's site", "site's multiplicity and symmetry": "4, 4mm", "neighbours": {"Os": "2 at 2.52, 1 at 2.61, 1 at 2.75, 1 at 2.99", "Al": "1 at 2.54, 1 at 2.69, 1 at 2.72, 1 at 2.73, 2 at 2.83"}, "Bader charge": -1.27, "Bader volume": 21.3}, {"part": "Os on Al's site", "site's multiplicity and symmetry": "4, 4mm", "neighbours": {"Os": "2 at 2.52, 1 at 2.61, 1 at 2.75, 1 at 2.99", "Al": "1 at 2.54, 1 at 2.69, 1 at 2.72, 1 at 2.73, 2 at 2.83"}, "Bader charge": -1.27, "Bader volume": 21.3}], "the parts' distances from each other, from an antisite's lattice site": [2.53, 2.53, 3.11], "structure": {"elements, in order": "Al73Os51", "positions": [[4.6403, -4.6372, 7.0166], [4.645, -4.6367, 4.3033], [7.783, -4.6371, 7.0166], [0.0137, 3.1279, 11.3894], [0.0624, -0.068, -0.0636], [-0.0997, 0.1059, 2.6924], [0.0406, -0.035, 11.3758], [1.5589, -1.5613, 7.0941], [1.5973, -1.6006, 9.8677], [1.5123, -1.5119, 4.2828], [4.6285, -1.5202, 7.067], [4.663, -1.5284, 9.8755], [4.6591, -1.5508, 4.3075], [7.795, -1.5202, 7.0671], [7.7603, -1.5284, 9.8756], [-0.0003, 6.2138, 11.3935], [-1.5529, 1.5242, 7.1717], [-1.5529, 1.5387, 9.8957], [-1.5531, 1.5475, 4.4845], [1.5736, 1.5418, 7.1173], [1.5531, 1.5599, 9.8742], [1.5071, 1.576, 4.3368], [4.6417, 1.5479, 7.0771], [4.6632, 1.5516, 9.856], [4.6585, 1.5566, 4.3148], [7.7818, 1.5478, 7.0771], [7.7602, 1.5516, 9.856], [0.0004, 9.3212, 11.4009], [-4.664, 4.674, 7.1033], [-4.6717, 4.6749, 9.8694], [-4.542, 4.5417, 4.2514], [-1.5529, 4.6877, 7.1216], [-1.5529, 4.6635, 9.8736], [-1.553, 4.5956, 4.3473], [1.5583, 4.6741, 7.1034], [1.5657, 4.6748, 9.8695], [1.4366, 4.542, 4.2516], [3.1239, 3.1302, 14.1501], [3.1233, 3.1074, 16.9493], [3.1071, 3.1115, 11.3911], [4.6376, 4.6666, 7.0751], [4.6752, 4.6708, 9.8547], [4.6661, 4.6526, 4.3048], [6.2117, 3.1143, 14.1593], [6.2118, 3.0953, 16.9342], [6.2117, 3.1062, 11.3915], [7.7858, 4.6667, 7.0751], [7.7482, 4.6709, 9.8546], [-0.0071, 12.4173, 11.3907], [9.2994, 3.1303, 14.1499], [9.3002, 3.1075, 16.9491], [9.3163, 3.1115, 11.391], [-4.6438, 7.7359, 7.0636], [-4.6559, 7.7771, 9.8641], [3.1027, 0.0053, 11.3909], [-1.5529, 7.7455, 7.0772], [-1.5529, 7.773, 9.8596], [6.2117, 0.0022, 11.4044], [1.5379, 7.7358, 7.0636], [1.5501, 7.7771, 9.8641], [9.3207, 0.0052, 11.3909], [3.0999, 6.2032, 14.1802], [3.0618, 6.1641, 16.9539], [3.1465, 6.2527, 11.369], [4.5962, 7.6964, 7.0224], [4.7583, 7.8704, 9.7784], [12.3829, -0.0349, 11.3758], [6.2117, 6.2043, 14.1883], [6.2117, 6.2082, 16.9595], [6.2116, 6.2555, 11.3952], [3.0851, 9.3065, 14.2034], [3.1056, 9.3245, 16.9602], [3.1518, 9.3407, 11.4227], [-3.0996, 3.0938, 5.6994], [-3.1042, 3.1069, 8.6238], [-0.0062, 3.0939, 5.6991], [-0.0017, 3.1069, 8.6236], [0.0022, 0.0013, 5.6379], [0.0149, -0.0185, 8.638], [1.5935, -1.5986, 12.6203], [1.5371, -1.5104, 1.5268], [4.6575, -1.577, 12.6348], [-3.1083, 6.2186, 8.609], [7.7659, -1.5771, 12.6348], [0.0025, 6.2186, 8.6091], [-1.553, 1.5295, 12.6491], [-0.2468, 2.8359, 2.734], [1.5479, 1.5496, 12.6735], [1.5521, 1.5948, 1.4865], [4.6594, 1.5509, 12.653], [-3.1116, 9.3142, 8.5845], [7.764, 1.5509, 12.6529], [0.0057, 9.3142, 8.5844], [3.0858, -3.0798, 5.5682], [3.178, -3.1582, 8.61], [-1.5529, 4.6649, 12.7031], [6.2116, -3.1253, 8.6236], [1.5728, 4.6847, 12.6544], [9.2455, -3.1583, 8.6102], [3.0878, 3.1128, 5.5623], [3.1131, 3.1134, 8.6057], [4.6644, 4.6743, 12.6383], [4.6514, 4.6539, 15.6852], [-1.5528, 10.8673, 12.6634], [6.2117, 3.1001, 8.5872], [7.759, 4.6743, 12.6383], [7.7721, 4.6539, 15.6851], [1.5711, 10.8775, 12.6482], [9.3102, 3.1133, 8.6056], [3.0858, 0.0097, 5.5467], [3.1076, -0.0088, 8.6048], [-1.5529, 7.7664, 12.6513], [6.2117, -0.0106, 8.5825], [1.5731, 7.7743, 12.6327], [9.3159, -0.0089, 8.6048], [10.8301, -1.5986, 12.6203], [3.1217, 6.2541, 8.6128], [4.6565, 7.7659, 12.7241], [4.6439, 7.7462, 15.724], [6.2117, 6.2137, 19.7346], [6.2117, 6.2443, 8.5633], [10.8753, 1.5496, 12.6735], [3.1066, 9.3594, 8.5723], [4.9058, -4.9292, 9.8195]]}}}, {"form": 2, "energy, eV": {"r²SCAN": 0.54, "PBEsol": 0.69, "RPBE": 0.67}, "in r²SCAN": {"parts": [{"part": "Al vacancy", "site's multiplicity and symmetry": "4, 4mm"}, {"part": "Os on Al's site", "site's multiplicity and symmetry": "2, 4/mmm", "moment": 0.81}], "the parts' distances from each other, from an antisite's lattice site": [2.77]}}, {"form": 3, "energy, eV": {"r²SCAN": 0.62, "PBEsol": 0.87, "RPBE": 0.8}, "in r²SCAN": {"parts": [{"part": "Al vacancy", "site's multiplicity and symmetry": "4, 4mm"}, {"part": "Os on Al's site", "site's multiplicity and symmetry": "2, 4/mmm", "moment": 1.26}], "the parts' distances from each other, from an antisite's lattice site": [4.16]}}, {"form": 4, "energy, eV": {"r²SCAN": 0.63, "PBEsol": 0.68, "RPBE": 0.66}, "in r²SCAN": {"parts": [{"part": "Al vacancy", "site's multiplicity and symmetry": "4, 4mm"}, {"part": "Os on Al's site", "site's multiplicity and symmetry": "4, 4mm"}], "the parts' distances from each other, from an antisite's lattice site": [2.68]}}, {"form": 5, "energy, eV": {"r²SCAN": 0.7, "PBEsol": 0.76, "RPBE": 0.72}, "in r²SCAN": {"parts": [{"part": "Al vacancy", "site's multiplicity and symmetry": "4, 4mm"}, {"part": "Os on Al's site", "site's multiplicity and symmetry": "4, 4mm"}], "the parts' distances from each other, from an antisite's lattice site": [3.11]}}, {"form": 6, "energy, eV": {"r²SCAN": 0.95, "PBEsol": 1.04, "RPBE": 0.98}, "in r²SCAN": {"parts": ["Os vacancy", {"part": "Os on Al's site", "site's multiplicity and symmetry": "4, 4mm"}, {"part": "Os on Al's site", "site's multiplicity and symmetry": "2, 4/mmm", "moment": 1.05}], "the parts' distances from each other, from an antisite's lattice site": [2.53, 2.67, 4.16]}}, {"form": 7, "energy, eV": {"r²SCAN": 1.83, "PBEsol": 2.01, "RPBE": 1.89}, "in r²SCAN": {"parts": [{"part": "Al vacancy", "site's multiplicity and symmetry": "2, 4/mmm"}, {"part": "Os on Al's site", "site's multiplicity and symmetry": "2, 4/mmm", "moment": 0.82}], "the parts' distances from each other, from an antisite's lattice site": [3.11]}}, {"form": 8, "energy, eV": {"r²SCAN": 2.52, "PBEsol": 2.51, "RPBE": 2.31}, "in r²SCAN": {"parts": [{"part": "Al vacancy", "site's multiplicity and symmetry": "2, 4/mmm"}, {"part": "Os on Al's site", "site's multiplicity and symmetry": "4, 4mm"}], "the parts' distances from each other, from an antisite's lattice site": [4.16]}}], "hops, with energies likewise": [{"hop": 1, "from form": 4, "to form": 4, "moves": ["Os goes 1.83 Å, from Al's site to Al's site"], "saddle, eV": {"r²SCAN": 1.21, "PBEsol": 1.19, "RPBE": 1.15}}, {"hop": 2, "from form": 5, "to form": 1, "moves": ["Os goes 2.13 Å, from Os's site to Al's site"], "saddle, eV": {"r²SCAN": 1.42, "PBEsol": 1.36, "RPBE": 1.26}}, {"hop": 3, "from form": 4, "to form": 5, "moves": ["Al goes 2.43 Å, from Al's site to Al's site"], "saddle, eV": {"r²SCAN": 1.63, "PBEsol": 1.61, "RPBE": 1.55}, "r²SCAN Vineyard prefactor from form 1, THz": 250.0}, {"hop": 4, "from form": 6, "to form": 3, "moves": ["Os goes 2.21 Å, from Al's site to Os's site"], "saddle, eV": {"r²SCAN": 1.96, "PBEsol": 1.95, "RPBE": 1.87}}, {"hop": 5, "from form": 8, "to form": 6, "moves": ["Os goes 2.49 Å, from Os's site to Al's site"], "saddle, eV": {"r²SCAN": 2.86, "PBEsol": 2.79, "RPBE": 2.59}}, {"hop": 6, "from form": 3, "to form": 7, "moves": ["Al goes 2.75 Å along about ⟨001⟩, from Al's site to Al's site"], "saddle, eV": {"r²SCAN": 2.83, "PBEsol": 2.94, "RPBE": 2.72}}, {"hop": 7, "from form": 5, "to form": 8, "moves": ["Al goes 2.59 Å along about ⟨001⟩, from Al's site to Al's site"], "saddle, eV": {"r²SCAN": 3.24, "PBEsol": 3.1, "RPBE": 2.87}, "r²SCAN Vineyard prefactor from form 1, THz": 84.0}], "directions": {"in the basal plane": {"the hops in one period of r²SCAN's route, each in some orientation and sense": [3, 2, 2, 3, 3, 3], "limiting hop": {"r²SCAN": 3, "PBEsol": 3, "RPBE": 3}, "migration barrier, eV": {"r²SCAN": 1.63, "PBEsol": 1.61, "RPBE": 1.55, "spread": "0.08 eV, or 5% of their mean size"}, "each method's limiting saddle over the plain Os antisite with a vacancy, eV": {"r²SCAN": 1.09, "PBEsol": 0.92, "RPBE": 0.88}, "activation energy, with its formation, eV": {"r²SCAN": 4.91, "PBEsol": 4.49, "RPBE": 4.24, "spread": "0.67 eV, or 15% of their mean size"}, "r²SCAN migration volume": -1.9, "rates": {"r²SCAN unstable mode, i THz": 4.5, "r²SCAN Vineyard prefactor from form 1, in the fixed cell, THz": 250.0, "prefactor with thermal expansion, as used, THz": 110.0, "log10 of the passages over one such saddle each way, per second, over the number of defects in the lowest form": {"100 °C": {"r²SCAN": -8.0, "PBEsol": -7.6, "RPBE": -6.9, "spread": 1.1}, "300 °C": {"r²SCAN": -0.3, "PBEsol": -0.1, "RPBE": 0.4, "spread": 0.7}, "400 °C": {"r²SCAN": 1.8, "PBEsol": 2.0, "RPBE": 2.5, "spread": 0.7}}}, "log10 of the defect's own diffusion coefficient at 300 °C, in cm²/s": {"r²SCAN": -16.2, "PBEsol": -16.0, "RPBE": -15.5}, "limiting saddle, in r²SCAN": {"moving atoms": [{"element": "Al", "off the straight line": 0.07, "neighbours": {"Os": "1 at 2.43, 1 at 2.48, 1 at 2.55, 2 at 2.99, 1 at 3.03", "Al": "1 at 2.53, 1 at 2.57, 1 at 2.64"}, "Bader charge": 2.05, "Bader volume": 5.8}], "structure": {"elements, in order": "Al73Os51", "positions": [[4.6461, -4.6448, 7.0275], [4.6496, -4.6531, 4.3081], [7.7722, -4.6512, 7.0606], [7.0654, -5.4864, 10.6761], [0.0004, 3.1092, 11.3853], [0.0375, -0.046, -0.0354], [-0.0206, -0.0626, 2.7894], [0.0008, -0.006, 11.3849], [1.517, -1.5099, 7.0544], [1.5578, -1.5567, 9.8535], [1.5451, -1.5372, 4.3205], [4.6865, -1.5808, 7.1031], [4.6852, -1.5532, 9.8844], [4.649, -1.5515, 4.3089], [7.7614, -1.5409, 7.0705], [7.795, -1.5304, 9.853], [-0.0135, 6.2082, 11.3953], [-1.5595, 1.5291, 7.0836], [-1.5608, 1.5438, 9.8633], [1.5873, 1.5158, 7.1072], [1.5623, 1.5477, 9.8703], [1.612, 1.5766, 4.332], [4.6557, 1.5577, 7.0871], [4.6627, 1.5433, 9.8634], [4.6484, 1.5672, 4.3083], [7.7637, 1.5537, 7.0869], [7.7688, 1.5588, 9.8589], [-0.0077, 9.3086, 11.4028], [-4.6412, 4.6482, 7.0751], [-4.6639, 4.6651, 9.8533], [-4.662, 4.6725, 4.3134], [-1.5725, 4.6938, 7.1072], [-1.5614, 4.6644, 9.8622], [-1.4479, 4.7054, 4.3247], [1.5965, 4.7012, 7.1172], [1.5687, 4.6749, 9.8783], [1.4583, 4.5667, 4.2739], [3.0868, 3.0977, 14.1788], [3.0872, 3.1244, 16.927], [3.1125, 3.1027, 11.3992], [4.6548, 4.6669, 7.0865], [4.6616, 4.6625, 9.8647], [4.6592, 4.6526, 4.3011], [6.2077, 3.1077, 14.1695], [6.2179, 3.1099, 16.9406], [6.2046, 3.1043, 11.3998], [7.7591, 4.664, 7.0863], [7.756, 4.6662, 9.8598], [0.0021, 12.4276, 11.3973], [9.3189, 3.1069, 14.1641], [9.3028, 3.1034, 16.9631], [9.3239, 3.1142, 11.3959], [-4.6957, 7.7957, 7.1084], [-4.685, 7.7853, 9.8497], [3.1112, -0.0094, 11.4021], [-1.5512, 7.7624, 7.0883], [-1.5619, 7.7706, 9.8603], [6.2281, 0.0013, 11.4071], [1.5517, 7.7509, 7.07], [1.5246, 7.7484, 9.8575], [9.3252, 0.0114, 11.3905], [3.0972, 6.2076, 14.1737], [3.0594, 6.1683, 16.9437], [3.1358, 6.2505, 11.397], [4.6385, 7.7351, 7.0508], [4.7678, 7.8524, 9.935], [12.4076, -0.0107, 11.3758], [6.2219, 6.223, 14.1669], [6.2125, 6.2063, 16.9418], [6.2022, 6.2108, 11.4206], [3.1018, 9.3141, 14.174], [3.1053, 9.3249, 16.9375], [3.0463, 9.2486, 11.4121], [-3.0207, 3.04, 5.3844], [-3.1049, 3.109, 8.5626], [0.014, 3.1166, 5.7541], [0.0036, 3.1085, 8.6356], [-0.0447, 0.0775, 5.5085], [0.0078, -0.0054, 8.6043], [1.5664, -1.5639, 12.6564], [1.5507, -1.5532, 1.5152], [4.672, -1.5694, 12.6534], [-3.1195, 6.2232, 8.5973], [7.7898, -1.5479, 12.6701], [-0.0043, 6.2139, 8.6092], [-1.5551, 1.5424, 12.6357], [-1.5591, 1.5479, 1.3798], [1.5583, 1.5463, 12.6547], [1.4243, 1.6059, 1.5883], [4.6575, 1.5408, 12.665], [-3.1176, 9.3267, 8.605], [7.7657, 1.5604, 12.6577], [0.0111, 9.3182, 8.5953], [3.0948, -3.0882, 5.5959], [3.1524, -3.1507, 8.6401], [-1.555, 4.6647, 12.6699], [6.2455, -3.2021, 8.6914], [1.5666, 4.6724, 12.6452], [9.2369, -3.136, 8.591], [3.0993, 3.128, 5.5832], [3.1132, 3.1059, 8.6154], [4.6544, 4.663, 12.6606], [4.6565, 4.657, 15.6819], [-1.5443, 10.8703, 12.6537], [6.2106, 3.1034, 8.6013], [7.7615, 4.6641, 12.6556], [7.7862, 4.6611, 15.6749], [1.572, 10.8677, 12.6525], [9.3168, 3.1148, 8.5909], [3.115, 0.0001, 5.5741], [3.1177, -0.0287, 8.6026], [-1.5653, 7.7663, 12.6619], [6.2187, -0.0186, 8.6037], [1.5371, 7.756, 12.6658], [9.3195, 0.0066, 8.594], [10.8532, -1.5739, 12.6277], [3.1295, 6.2604, 8.6308], [4.6859, 7.8029, 12.6682], [4.6431, 7.7474, 15.6923], [6.2102, 6.2031, 19.7286], [6.1967, 6.2316, 8.5904], [10.8639, 1.5506, 12.6631], [3.1267, 9.3234, 8.6093], [4.7257, -4.7675, 9.9745]]}}}, "along c": {"the hops in one period of r²SCAN's route, each in some orientation and sense": [7, 5, 4, 6, 6, 4, 5, 7, 3, 3, 3, 1, 3], "limiting hop": {"r²SCAN": 7, "PBEsol": 7, "RPBE": 7}, "migration barrier, eV": {"r²SCAN": 3.24, "PBEsol": 3.1, "RPBE": 2.87, "spread": "0.37 eV, or 12% of their mean size"}, "form 1 isn't on this route, whose barrier from its own lowest form is, in eV": {"r²SCAN": 2.62, "PBEsol": 2.42, "RPBE": 2.22}, "each method's limiting saddle over the plain Os antisite with a vacancy, eV": {"r²SCAN": 2.7, "PBEsol": 2.41, "RPBE": 2.21}, "activation energy, with its formation, eV": {"r²SCAN": 6.52, "PBEsol": 5.99, "RPBE": 5.57, "spread": "0.95 eV, or 16% of their mean size"}, "r²SCAN migration volume": 6.1, "rates": {"r²SCAN unstable mode, i THz": 4.9, "r²SCAN Vineyard prefactor from form 1, in the fixed cell, THz": 84.0, "prefactor with thermal expansion, as used, THz": 990.0, "log10 of the passages over one such saddle each way, per second, over the number of defects in the lowest form": {"100 °C": {"r²SCAN": -28.8, "PBEsol": -26.9, "RPBE": -23.8, "spread": 5.0}, "300 °C": {"r²SCAN": -13.5, "PBEsol": -12.3, "RPBE": -10.3, "spread": 3.2}, "400 °C": {"r²SCAN": -9.3, "PBEsol": -8.2, "RPBE": -6.5, "spread": 2.8}}}, "log10 of the defect's own diffusion coefficient at 300 °C, in cm²/s": {"r²SCAN": -28.4, "PBEsol": -27.2, "RPBE": -25.2}, "limiting saddle, in r²SCAN": {"moving atoms": [{"element": "Al", "off the straight line": 0.1, "neighbours": {"Os": "4 at 2.41, 1 at 2.82"}, "Bader charge": 2.09, "Bader volume": 5.9}], "structure": {"elements, in order": "Al73Os51", "positions": [[4.5461, -4.6582, 7.0255], [4.6707, -4.6587, 4.3339], [7.6115, -4.6584, 8.4975], [-0.0329, 3.106, 11.4998], [0.1551, -0.1182, -0.0501], [0.033, -0.0029, 2.744], [0.0005, 0.0064, 11.4163], [1.5395, -1.5152, 7.0773], [1.5704, -1.5748, 9.8868], [1.5375, -1.5556, 4.2887], [4.467, -1.3884, 7.0211], [4.5874, -1.4949, 9.9321], [4.6907, -1.5849, 4.3271], [7.9195, -1.4354, 7.0359], [7.7978, -1.55, 9.8301], [0.0007, 6.2053, 11.4163], [-1.5752, 1.4834, 7.1179], [-1.5337, 1.5684, 9.8697], [-1.5075, 1.6475, 4.3298], [1.5865, 1.5241, 7.0895], [1.5203, 1.5922, 9.8959], [1.4584, 1.6538, 4.2202], [4.63, 1.5559, 7.0827], [4.6625, 1.5556, 9.8673], [4.666, 1.5741, 4.2985], [7.7744, 1.5464, 7.0872], [7.7542, 1.56, 9.8473], [-0.0061, 9.331, 11.3947], [-4.6477, 4.654, 7.094], [-4.6468, 4.6409, 9.8839], [-4.5616, 4.5464, 4.2687], [-1.5753, 4.7286, 7.1179], [-1.5338, 4.6434, 9.87], [-1.5076, 4.5645, 4.3297], [1.5867, 4.6877, 7.0896], [1.5205, 4.6196, 9.8959], [1.4586, 4.5579, 4.2202], [3.1274, 3.1058, 14.1631], [3.1152, 3.1057, 16.9133], [3.1332, 3.1059, 11.4045], [4.63, 4.6557, 7.0826], [4.6625, 4.6562, 9.8673], [4.6658, 4.6374, 4.2984], [6.2157, 3.1059, 14.1741], [6.2223, 3.1058, 16.9221], [6.2167, 3.1059, 11.4068], [7.7745, 4.6653, 7.0871], [7.7542, 4.6518, 9.8474], [-0.0059, 12.4098, 11.3946], [9.3112, 3.1058, 14.1748], [9.3043, 3.1057, 16.9354], [9.2988, 3.1058, 11.3912], [-4.6304, 7.7212, 7.0714], [-4.6444, 7.7603, 9.903], [3.0693, 0.0462, 11.4141], [-1.5418, 7.7324, 7.0827], [-1.5468, 7.7588, 9.8743], [6.2281, -0.0051, 11.3936], [1.5396, 7.727, 7.0774], [1.5704, 7.7866, 9.8868], [9.3022, 0.0028, 11.3748], [3.1344, 6.2553, 14.1574], [3.1203, 6.2162, 16.989], [3.0694, 6.1658, 11.4141], [4.4671, 7.5998, 7.0212], [4.5879, 7.7069, 9.932], [12.4557, 0.0321, 11.4132], [6.2228, 6.2438, 14.1687], [6.2178, 6.2174, 16.9603], [6.2281, 6.2168, 11.3937], [3.117, 9.3223, 14.18], [3.1179, 9.3354, 16.97], [3.2031, 9.4298, 11.3548], [-3.0678, 3.1059, 5.687], [-3.0971, 3.1059, 8.6206], [-0.0082, 3.106, 5.7731], [-0.0067, 3.1059, 8.5954], [0.0006, 0.045, 5.5232], [0.0094, -0.0004, 8.6195], [1.591, -1.6078, 12.616], [1.581, -1.58, 1.5335], [4.658, -1.5673, 12.6259], [-3.1004, 6.2066, 8.6267], [7.7653, -1.5979, 12.6092], [0.0095, 6.2121, 8.6196], [-1.5513, 1.5631, 12.8196], [-1.6852, 1.2436, 1.268], [1.5576, 1.5763, 12.6642], [1.6262, 1.4825, 1.4757], [4.6791, 1.5447, 12.6626], [-3.09, 9.3075, 8.5999], [7.765, 1.5455, 12.6595], [0.0162, 9.3076, 8.5918], [3.0716, -3.0965, 5.5721], [3.1468, -3.1142, 8.6071], [-1.5514, 4.6487, 12.8185], [6.079, -2.7962, 8.355], [1.5578, 4.6355, 12.6644], [9.391, -3.0353, 8.5618], [3.0669, 3.1058, 5.5333], [3.1029, 3.1058, 8.6125], [4.6791, 4.6671, 12.6626], [4.6746, 4.6688, 15.686], [-1.5537, 10.8705, 12.6717], [6.2025, 3.1059, 8.5827], [7.7649, 4.6662, 12.6595], [7.7809, 4.6687, 15.6778], [1.5732, 10.8704, 12.6427], [9.3173, 3.1058, 8.595], [3.0684, 0.0396, 5.5059], [3.0707, 0.0255, 8.6273], [-1.555, 7.7814, 12.6568], [6.1988, -0.0098, 8.6139], [1.5909, 7.8196, 12.6161], [9.3457, 0.0271, 8.6195], [10.833, -1.5924, 12.5919], [3.0708, 6.1863, 8.6273], [4.6581, 7.7791, 12.6259], [4.6644, 7.7697, 15.7126], [6.2097, 6.1947, 19.7427], [6.1988, 6.2215, 8.6138], [10.8366, 1.5437, 12.6582], [3.147, 9.326, 8.6071], [5.0676, -4.6587, 9.7242]]}}}}, "for reference, copper's vacancy, calculated alike": {"migration barrier, eV": {"r²SCAN": 0.81, "PBEsol": 0.82, "RPBE": 0.69}, "activation energy, with its formation, eV": {"r²SCAN": 1.96, "PBEsol": 2.07, "RPBE": 1.68}}, "doubts": ["Some of these results are doubtful; see the notes after them."], "notes_on_the_results": {"doubts": ["The potential's search left paths untried or unsettled that might be lower along c.", "The search found other magnetic states, lower by up to 0.31 eV in r²SCAN, 0.06 eV in PBEsol and 0.13 eV in RPBE. Their energies are used, but their structures weren't relaxed again. r²SCAN tends to overstate metals' magnetism.", "Among the single defects, which set the chemical potentials: The search found other magnetic states, lower by up to 0.41 eV in r²SCAN, 0.12 eV in PBEsol and 0.20 eV in RPBE. Their energies are used, but their structures weren't relaxed again. r²SCAN tends to overstate metals' magnetism."]}, "run_times": ["r²SCAN relaxation of the crystal, and its stresses in each functional, in our DFT code (5 atoms): 214 s on 16 vCPUs (AMD EPYC).", "r²SCAN relaxation in our DFT code (125 atoms): 8 s on one H200.", "r²SCAN single point, with a search for lower electronic states, in our DFT code (125 atoms): 21 s on one H200.", "PBEsol single point, with a search for lower electronic states, in our DFT code (125 atoms): 12 s on one H200.", "RPBE single point, with a search for lower electronic states, in our DFT code (125 atoms): 12 s on one H200.", "r²SCAN vibrations in our DFT code, 2 runs (125 atoms): 12 to 13 s each on one H200.", "search for forms and paths on a learned potential (124 atoms): 5,655 s on 16 vCPUs (AMD EPYC).", "r²SCAN single points on proposed structures in our DFT code, 6 runs (124 atoms): 16 to 22 s each on one H100.", "r²SCAN relaxation in our DFT code, 8 runs (124 atoms): 11 to 18 s each on one H100.", "r²SCAN climbing-image elastic band in our DFT code, 7 runs (124 atoms): 25 to 38 s each on one H100.", "r²SCAN single point, with a search for lower electronic states, in our DFT code, 9 runs (124 atoms): 278 to 1,624 s each on 16 vCPUs (AMD EPYC, Intel Xeon).", "PBEsol single point, with a search for lower electronic states, in our DFT code, 7 runs (124 atoms): 15 to 19 s each on one H100.", "RPBE single point, with a search for lower electronic states, in our DFT code, 6 runs (124 atoms): 15 to 27 s each on one H100.", "PBEsol single point, with a search for lower electronic states, in our DFT code, 8 runs (124 atoms): 110 to 851 s each on 16 vCPUs (AMD EPYC, Intel Xeon).", "RPBE single point, with a search for lower electronic states, in our DFT code, 9 runs (124 atoms): 102 to 492 s each on 16 vCPUs (AMD EPYC, Intel Xeon).", "r²SCAN single point, with a search for lower electronic states, in our DFT code, 6 runs (124 atoms): 23 to 36 s each on one H100.", "r²SCAN vibrations, for some of the atoms, in our DFT code, 18 runs (124 atoms): 3,391 to 10,610 s each on 16 vCPUs (AMD EPYC, AMD EPYC 9755, Intel Xeon, Intel Xeon 6975P-C, Intel Xeon Platinum 8488C)."]}